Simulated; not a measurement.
{"series": "Ordered monolayers: R–COOH → RCOO* + H*; bare monoclinic ZrO₂(001); 2.48 molecules per nm²", "what_changes": "the tail", "about": "These values are gathered from the members' own records, and the series may have further members that aren't given here. A pair of members is compared in the methods that have both. The methods disagree on it if two put it in opposite orders, each by more than any stated margin, and it's otherwise too close to tell if one is within that margin. Signs are counted likewise. A percentage is null where the mean size is within the margin. Agreement between methods doesn't show that they're right.", "quantities": [{"quantity": "the energy of the equation, per molecule, in eV", "methods_and_checks": ["Plane-wave PAW DFT in VASP 6.6.1, at 0 K with no vibrations. rev-vdW-DF2 relaxed the structures, and r²SCAN+rVV10, optB88-vdW and BEEF-vdW are single points on those. These calculations missed our marks against measured monolayers, as their changes of work function are off by 69 to 87%, mostly too negative, and their energies are unchecked. A second, harder search of 55 random layers found a packing over 0.1 eV lower for 3 of them, by up to 0.3 eV (16%). It moved their changes of work function, which depend strongly on the packing, by about 0.14 eV (12%) on average, and by up to 1.6 eV."], "members": [{"member": "R = butyl", "note": "One of the face's O has moved by 2.1 Å under the layer, and the values include that change of the face.", "rev-vdW-DF2": -2.64, "r²SCAN+rVV10": -2.9, "optB88-vdW": -2.91, "BEEF-vdW": -2.13}, {"member": "R = phenyl", "note": "One of the face's O has moved by 2.1 Å under the layer, and the values include that change of the face.", "rev-vdW-DF2": -2.65, "r²SCAN+rVV10": -2.93, "optB88-vdW": -2.91, "BEEF-vdW": -2.16}, {"member": "R = octyl", "note": "One of the face's O has moved by 2.1 Å under the layer, and the values include that change of the face.", "rev-vdW-DF2": -2.88, "r²SCAN+rVV10": -3.12, "optB88-vdW": -3.26, "BEEF-vdW": -2.37}, {"member": "R = 1H,1H,2H,2H-perfluorodecyl", "note": "One of the face's O has moved by 2.2 Å under the layer, and the values include that change of the face.", "rev-vdW-DF2": -3.05, "r²SCAN+rVV10": -3.43, "optB88-vdW": -3.63, "BEEF-vdW": -2.76}, {"member": "R = dodecyl", "note": "One of the face's O has moved by 2.5 Å under the layer, and the values include that change of the face.", "rev-vdW-DF2": -3.12, "r²SCAN+rVV10": -3.4, "optB88-vdW": -3.66, "BEEF-vdW": -2.46}, {"member": "R = octadecyl", "note": "One of the face's O has moved by 2.5 Å under the layer, and the values include that change of the face.", "rev-vdW-DF2": -3.64, "r²SCAN+rVV10": -3.93, "optB88-vdW": -4.38, "BEEF-vdW": -2.84}], "agreement": {"margin": 0.1, "all methods": {"on_each_member's_sign": {"agree": 6, "disagree": 0}, "on_each_pair's_order": {"agree": 11, "disagree": 0, "too_close_to_tell": 4}}, "r²SCAN+rVV10 against rev-vdW-DF2": {"on_each_member's_sign": {"agree": 6, "disagree": 0}, "on_each_pair's_order": {"agree": 13, "disagree": 0, "too_close_to_tell": 2}, "mean_difference": -0.288, "mean_absolute_difference_as_percent_of_the_mean_size": 9.6, "mean_absolute_difference_in_changes_between_members_as_percent_of_their_mean_size": 12.0}, "optB88-vdW against rev-vdW-DF2": {"on_each_member's_sign": {"agree": 6, "disagree": 0}, "on_each_pair's_order": {"agree": 13, "disagree": 0, "too_close_to_tell": 2}, "mean_difference": -0.462, "mean_absolute_difference_as_percent_of_the_mean_size": 15.4, "mean_absolute_difference_in_changes_between_members_as_percent_of_their_mean_size": 53.0}, "BEEF-vdW against rev-vdW-DF2": {"on_each_member's_sign": {"agree": 6, "disagree": 0}, "on_each_pair's_order": {"agree": 11, "disagree": 0, "too_close_to_tell": 4}, "mean_difference": 0.543, "mean_absolute_difference_as_percent_of_the_mean_size": 18.1, "mean_absolute_difference_in_changes_between_members_as_percent_of_their_mean_size": 46.5}}}, {"quantity": "the change of work function, in eV", "methods_and_checks": ["Plane-wave PAW DFT in VASP 6.6.1, at 0 K with no vibrations. rev-vdW-DF2 relaxed the structures, and r²SCAN+rVV10, optB88-vdW and BEEF-vdW are single points on those. These calculations missed our marks against measured monolayers, as their changes of work function are off by 69 to 87%, mostly too negative, and their energies are unchecked. A second, harder search of 55 random layers found a packing over 0.1 eV lower for 3 of them, by up to 0.3 eV (16%). It moved their changes of work function, which depend strongly on the packing, by about 0.14 eV (12%) on average, and by up to 1.6 eV."], "members": [{"member": "R = butyl", "note": "One of the face's O has moved by 2.1 Å under the layer, and the values include that change of the face.", "rev-vdW-DF2": -1.82, "r²SCAN+rVV10": -1.85, "optB88-vdW": -1.83, "BEEF-vdW": -1.77}, {"member": "R = phenyl", "note": "One of the face's O has moved by 2.1 Å under the layer, and the values include that change of the face.", "rev-vdW-DF2": -2.15, "r²SCAN+rVV10": -2.18, "optB88-vdW": -2.16, "BEEF-vdW": -2.1}, {"member": "R = octyl", "note": "One of the face's O has moved by 2.1 Å under the layer, and the values include that change of the face.", "rev-vdW-DF2": -1.76, "r²SCAN+rVV10": -1.79, "optB88-vdW": -1.76, "BEEF-vdW": -1.71}, {"member": "R = 1H,1H,2H,2H-perfluorodecyl", "note": "One of the face's O has moved by 2.2 Å under the layer, and the values include that change of the face.", "rev-vdW-DF2": -0.73, "r²SCAN+rVV10": -0.75, "optB88-vdW": -0.73, "BEEF-vdW": -0.67}, {"member": "R = dodecyl", "note": "One of the face's O has moved by 2.5 Å under the layer, and the values include that change of the face.", "rev-vdW-DF2": -1.57, "r²SCAN+rVV10": -1.6, "optB88-vdW": -1.57, "BEEF-vdW": -1.51}, {"member": "R = octadecyl", "note": "One of the face's O has moved by 2.5 Å under the layer, and the values include that change of the face.", "rev-vdW-DF2": -1.6, "r²SCAN+rVV10": -1.64, "optB88-vdW": -1.6, "BEEF-vdW": -1.55}], "agreement": {"margin": 0.3, "all methods": {"on_each_member's_sign": {"agree": 6, "disagree": 0}, "on_each_pair's_order": {"agree": 9, "disagree": 0, "too_close_to_tell": 6}}, "r²SCAN+rVV10 against rev-vdW-DF2": {"on_each_member's_sign": {"agree": 6, "disagree": 0}, "on_each_pair's_order": {"agree": 9, "disagree": 0, "too_close_to_tell": 6}, "mean_difference": -0.03, "mean_absolute_difference_as_percent_of_the_mean_size": 1.9, "mean_absolute_difference_in_changes_between_members_as_percent_of_their_mean_size": 1.2}, "optB88-vdW against rev-vdW-DF2": {"on_each_member's_sign": {"agree": 6, "disagree": 0}, "on_each_pair's_order": {"agree": 9, "disagree": 0, "too_close_to_tell": 6}, "mean_difference": -0.00333, "mean_absolute_difference_as_percent_of_the_mean_size": 0.2, "mean_absolute_difference_in_changes_between_members_as_percent_of_their_mean_size": 1.0}, "BEEF-vdW against rev-vdW-DF2": {"on_each_member's_sign": {"agree": 6, "disagree": 0}, "on_each_pair's_order": {"agree": 9, "disagree": 0, "too_close_to_tell": 6}, "mean_difference": 0.0533, "mean_absolute_difference_as_percent_of_the_mean_size": 3.3, "mean_absolute_difference_in_changes_between_members_as_percent_of_their_mean_size": 1.0}}}]}